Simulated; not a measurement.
{"subject": "Diffusion of Cu in place of Al, with one Al vacancy, along the Σ11 (113)[1-10] symmetric tilt boundary of Al3Sc (L12)", "series": ["Vacancies, alone or with a guest, diffusing along the Σ11 (113)[1-10] symmetric tilt boundary of Al3Sc (L12), in which the moving element changes", "Diffusion of Cu in place of Al, with one Al vacancy, along grain boundaries of Al3Sc (L12), in which the boundary changes"], "method": "Plane-wave PAW r²SCAN, at a cutoff of 450 eV, with no spin–orbit coupling, zero-point energy, tunnelling or entropy. The periodic cell has 176 sites and one defect, 10.0 Å from its images. Its size is fixed, as are the atoms at its second boundary, 13.8 Å away. The perfect crystal's cell has 108 sites, and meshes that are about as dense. A learned potential proposed the defect's forms and the hops between them, some of several atoms at once, within about 4.5 Å of the boundary. An optimiser of ours then relaxed on r²SCAN's forces the forms that might be lowest, and the forms and saddles of the lowest routes, aiming at 0.03 eV/Å, on 4 k-points and with a Gaussian smearing of 0.25 eV. Those runs had no spin. It passed by those of the host's hops that the potential, corrected by the case's DFT results, put about 0.3 eV or more under their route's top. Hops in which atoms pass from site to site in a ring round the cell, or that take an antisite about half its width from the rest of the defect, were left out. Each relaxed hop was traced from end to end, in steps that move no atom by more than about 1 Å, so a short one may have no points but its ends and its top. No frequencies were calculated. Each energy is a single point on 18 k-points, with a search for lower electronic states, extrapolated from a smearing of 0.15 eV. There the program solves a few k-points and interpolates to the rest, and the search's trials take a coarser mesh. The other methods are such single points on r²SCAN's deciding structures, on 18 k-points, scaled to their own volume of Al3Sc: PBEsol (360 eV, lengths × 0.9961) and RPBE (360 eV, lengths × 1.0128). Lengths, charges and moments are r²SCAN's. A route is a chain of hops that carries Cu on without end, at least partly along the named direction, and its migration barrier is its highest point over that defect's lowest form. A guest and its vacancy or extra atom travel together, within about half the cell's width, so routes on which they part are left out. Of the host's atoms only Al was sent from site to site, so forms and routes with antisites weren't sought, though any that turned up count. They could raise or lower the barrier. Each migration barrier counts from the lowest state in its own cell, so where the boundary binds the mover it can have a higher one than the crystal and still carry more.", "known_errors": "In random cases without a gap, a second search, twice as hard and on another potential, changed the easiest direction's value by 0.03 eV on average (2% of the mean value), and by over 0.1 eV in 4 of 32, and the other direction's by 0.02 eV on average (1% of the mean value), and by over 0.1 eV in 3 of 32. In tests, mostly of metals' grain boundaries, a new search in a cell of about twice the area changed the easiest direction's value by 0.15 eV on average (8% of the mean value), and by over 0.1 eV in 7 of 12, and the other direction's by 0.13 eV on average (6% of the mean value), and by over 0.1 eV in 3 of 11. One ordered boundary or interface at 0 K isn't a real one, which is more disordered and has many routes. ", "lab_check": "Too few measurements could be compared to pass or fail our migration barriers in conducting compounds. The mean error of r²SCAN was 1.56 eV for 3 loosely measured activation energies of guests in films of TiN (205% of their size, with all of ours too high). Such measurements disagree widely, and a film may have open gaps between its grains.", "clean_boundary": {"method": "r²SCAN", "crystal": "L12", "sigma": 11, "disorientation_deg": 50.48, "energy_J_m2": 0.538, "excess_volume_A": 0.29, "work_of_separation_J_m2": 2.57, "roomiest_hole_radius_A": 2.23, "roomiest_hole_radius_in_the_bulk_A": 2.04, "repeat_in_coincidence_cells": 1, "found_by": "A search of 1,468 trials on interatomic potentials, ranked by the learned PET-MAD, varied the grains' slide, the boundary's number of atoms and its repeat, at the crystal's composition. r²SCAN relaxed the lowest candidates, and this is the lowest of those that ended soundly, or the simplest that ties with it."}, "doubts": ["At the boundary a lone Al vacancy's lowest form has antisites in r²SCAN. Those weren't sought systematically beside the guest, so the pair may be only metastable, and its values don't compare with that vacancy's."], "in_the_perfect_crystal": [{"defect": "Cu in place of Al, with one Al vacancy", "searched": {"PET-MAD": {"starts": 30, "forms": 12, "paths": 37}, "r²SCAN": {"forms": 12, "paths": 7, "further_tops_looked_at": 4}}, "forms": [{"form": "A", "Cu": {"neighbours_A": {"Al": [2.81, 2.82, 2.82, 2.82, 2.82, 2.82, 2.83, 2.83], "Sc": [2.92, 2.92, 2.92, 2.92]}, "next_atom_beyond_those_A": 4.08, "Voronoi_volume_A3": 16.4, "from_the_nearest_Al_site_A": 0.0, "Bader_charge_e": -0.93}, "emptiest_Al_site_before_it_was_emptied": {"neighbours_A": {"Sc": [2.89, 2.89, 2.89, 2.89], "Al": [2.89, 2.89, 2.89, 2.89, 2.89, 2.89, 2.89, 2.89]}, "next_atom_beyond_those_A": 4.09, "Voronoi_volume_A3": 17.1}, "nearest_atom_to_that_site_now_A": 2.86, "Cu_to_that_A": 7.64, "over_the_lowest_form_eV": {"r²SCAN": 0.0}}, {"form": "B", "Cu": {"neighbours_A": {"Al": [2.82, 2.82, 2.82, 2.82, 2.82, 2.82, 2.82, 2.83], "Sc": [2.91, 2.92, 2.92, 2.92]}, "next_atom_beyond_those_A": 4.08, "Voronoi_volume_A3": 16.4, "from_the_nearest_Al_site_A": 0.0, "Bader_charge_e": -0.93}, "emptiest_Al_site_before_it_was_emptied": {"neighbours_A": {"Sc": [2.89, 2.89, 2.89, 2.89], "Al": [2.89, 2.89, 2.89, 2.89, 2.89, 2.89, 2.89, 2.89]}, "next_atom_beyond_those_A": 4.09, "Voronoi_volume_A3": 17.1}, "nearest_atom_to_that_site_now_A": 2.86, "Cu_to_that_A": 7.08, "over_the_lowest_form_eV": {"r²SCAN": 0.0}}, {"form": "C", "Cu": {"neighbours_A": {"Al": [2.81, 2.81, 2.81, 2.81, 2.82, 2.83, 2.83, 2.85], "Sc": [2.91, 2.91, 2.91, 2.92]}, "next_atom_beyond_those_A": 4.07, "Voronoi_volume_A3": 16.4, "from_the_nearest_Al_site_A": 0.01, "Bader_charge_e": -0.94}, "emptiest_Al_site_before_it_was_emptied": {"neighbours_A": {"Sc": [2.89, 2.89, 2.89, 2.89], "Al": [2.89, 2.89, 2.89, 2.89, 2.89, 2.89, 2.89, 2.89]}, "next_atom_beyond_those_A": 4.09, "Voronoi_volume_A3": 17.1}, "nearest_atom_to_that_site_now_A": 2.85, "Cu_to_that_A": 5.01, "over_the_lowest_form_eV": {"r²SCAN": 0.04}}, {"form": "D", "Cu": {"neighbours_A": {"Al": [2.79, 2.79, 2.79, 2.79, 2.84, 2.85, 2.85, 2.86], "Sc": [2.91, 2.91, 2.91, 2.91]}, "next_atom_beyond_those_A": 4.03, "Voronoi_volume_A3": 16.3, "from_the_nearest_Al_site_A": 0.05, "Bader_charge_e": -0.94}, "emptiest_Al_site_before_it_was_emptied": {"neighbours_A": {"Sc": [2.89, 2.89, 2.89, 2.89], "Al": [2.89, 2.89, 2.89, 2.89, 2.89, 2.89, 2.89, 2.89]}, "next_atom_beyond_those_A": 4.09, "Voronoi_volume_A3": 17.1}, "nearest_atom_to_that_site_now_A": 2.86, "Cu_to_that_A": 4.13, "over_the_lowest_form_eV": {"r²SCAN": 0.06}}, {"form": "E", "Cu": {"neighbours_A": {"Al": [2.72, 2.76, 2.76, 2.78, 2.85, 2.85, 2.86], "Sc": [2.87, 2.87, 2.94, 2.94]}, "next_atom_beyond_those_A": 4.0, "Voronoi_volume_A3": 17.3, "from_the_nearest_Al_site_A": 0.12, "Bader_charge_e": -0.99}, "emptiest_Al_site_before_it_was_emptied": {"neighbours_A": {"Sc": [2.89, 2.89, 2.89, 2.89], "Al": [2.89, 2.89, 2.89, 2.89, 2.89, 2.89, 2.89, 2.89]}, "next_atom_beyond_those_A": 4.09, "Voronoi_volume_A3": 17.1}, "nearest_atom_to_that_site_now_A": 2.8, "Cu_to_that_A": 3.0, "over_the_lowest_form_eV": {"r²SCAN": 0.16}}], "main_hops": [{"hop": 1, "between_forms": ["one that isn't listed", "A"], "atoms_that_move_A": [["Al", 2.82]], "Al_at_the_top": {"neighbours_A": {"Al": [2.54, 2.55, 2.94, 2.95], "Sc": [2.78, 2.78]}, "next_atom_beyond_those_A": 3.43, "Voronoi_volume_A3": 21.7, "Bader_charge_e": -0.71}, "top_over_the_lowest_form_eV": {"r²SCAN": 1.05}}, {"hop": 2, "between_forms": ["D", "one that isn't listed"], "atoms_that_move_A": [["Al", 2.83]], "Al_at_the_top": {"neighbours_A": {"Al": [2.54, 2.54, 2.94, 2.95], "Sc": [2.77, 2.77]}, "next_atom_beyond_those_A": 3.43, "Voronoi_volume_A3": 21.6, "Bader_charge_e": -0.73}, "top_over_the_lowest_form_eV": {"r²SCAN": 1.1}}, {"hop": 3, "between_forms": ["E", "E"], "atoms_that_move_A": [["Cu", 3.12]], "Cu_at_the_top": {"neighbours_A": {"Al": [2.37, 2.37, 2.63, 2.63], "Sc": [2.91, 2.91]}, "next_atom_beyond_those_A": 3.59, "Voronoi_volume_A3": 20.4, "Bader_charge_e": -1.41}, "top_over_its_two_ends_eV": {"r²SCAN": [0.95, 0.95]}, "top_over_the_lowest_form_eV": {"r²SCAN": 1.11}}, {"hop": 4, "between_forms": ["D", "E"], "atoms_that_move_A": [["Al", 2.84]], "Al_at_the_top": {"neighbours_A": {"Al": [2.51, 2.51, 2.79], "Sc": [2.82, 2.82], "Cu": [2.98]}, "next_atom_beyond_those_A": 3.5, "Voronoi_volume_A3": 21.5, "Bader_charge_e": -0.73}, "top_over_its_two_ends_eV": {"r²SCAN": [1.09, 0.99]}, "top_over_the_lowest_form_eV": {"r²SCAN": 1.15}}], "lowest_route_in_any_direction": {"hops_in_a_repeat": 16, "repeat_A": 4.09, "highest_hop": 4, "migration_barrier_eV": {"r²SCAN": 1.15, "PBEsol": 1.16, "RPBE": 1.01}}}], "at_the_boundary": [{"defect": "Cu in place of Al, with one Al vacancy", "searched": {"PET-MAD": {"starts": 292, "forms": 274, "paths": 466}, "r²SCAN": {"forms": 58, "paths": 27, "further_tops_looked_at": 21}}, "forms": [{"form": "A", "Cu": {"height_A": 1.34, "neighbours_A": {"Al": [2.57, 2.75, 2.76, 2.77, 2.78, 2.81, 2.83, 2.93], "Sc": [2.93, 2.95, 3.01]}, "next_atom_beyond_those_A": 4.03, "Voronoi_volume_A3": 16.5, "from_the_nearest_Al_site_A": 0.08, "Bader_charge_e": -1.01, "moment_muB": 0.0}, "emptiest_Al_site_before_it_was_emptied": {"height_A": 1.35, "neighbours_A": {"Al": [2.71, 2.83, 2.87, 2.88, 2.88, 2.9, 2.91, 2.92], "Sc": [2.88, 2.92, 3.01]}, "next_atom_beyond_those_A": 3.95, "Voronoi_volume_A3": 17.7}, "nearest_atom_to_that_site_now_A": 2.55, "Cu_to_that_A": 3.91, "over_the_lowest_form_eV": {"r²SCAN": 0.0}}, {"form": "B", "Cu": {"height_A": 1.34, "neighbours_A": {"Al": [2.57, 2.75, 2.76, 2.76, 2.79, 2.81, 2.83, 2.94], "Sc": [2.93, 2.95, 3.01]}, "next_atom_beyond_those_A": 4.02, "Voronoi_volume_A3": 16.5, "from_the_nearest_Al_site_A": 0.08, "Bader_charge_e": -1.02, "moment_muB": 0.0}, "emptiest_Al_site_before_it_was_emptied": {"height_A": 1.35, "neighbours_A": {"Al": [2.71, 2.83, 2.87, 2.88, 2.88, 2.9, 2.91, 2.92], "Sc": [2.88, 2.92, 3.01]}, "next_atom_beyond_those_A": 3.95, "Voronoi_volume_A3": 17.7}, "nearest_atom_to_that_site_now_A": 2.55, "Cu_to_that_A": 3.91, "over_the_lowest_form_eV": {"r²SCAN": 0.01}}, {"form": "C", "Cu": {"height_A": 1.41, "neighbours_A": {"Al": [2.62, 2.72, 2.74, 2.76, 2.79, 2.82, 2.83, 2.91], "Sc": [2.89, 2.94, 3.03]}, "next_atom_beyond_those_A": 3.99, "Voronoi_volume_A3": 16.5, "from_the_nearest_Al_site_A": 0.1, "Bader_charge_e": -1.01}, "emptiest_Al_site_before_it_was_emptied": {"height_A": 2.56, "neighbours_A": {"Al": [2.83, 2.83, 2.92, 2.92, 2.94, 2.94, 2.99, 2.99], "Sc": [2.87, 2.88, 2.89, 2.89]}, "next_atom_beyond_those_A": 4.07, "Voronoi_volume_A3": 17.4}, "nearest_atom_to_that_site_now_A": 2.81, "Cu_to_that_A": 4.76, "over_the_lowest_form_eV": {"r²SCAN": 0.07}}, {"form": "D", "Cu": {"height_A": 2.62, "neighbours_A": {"Al": [2.73, 2.77, 2.77, 2.79, 2.81, 2.89, 2.93], "Sc": [2.83, 2.88, 2.94, 3.06]}, "next_atom_beyond_those_A": 4.03, "Voronoi_volume_A3": 17.7, "from_the_nearest_Al_site_A": 0.12, "Bader_charge_e": -0.96}, "emptiest_Al_site_before_it_was_emptied": {"height_A": 1.35, "neighbours_A": {"Al": [2.71, 2.83, 2.87, 2.88, 2.88, 2.9, 2.91, 2.92], "Sc": [2.88, 2.92, 3.01]}, "next_atom_beyond_those_A": 3.95, "Voronoi_volume_A3": 17.7}, "nearest_atom_to_that_site_now_A": 2.55, "Cu_to_that_A": 3.0, "over_the_lowest_form_eV": {"r²SCAN": 0.23}}, {"form": "E", "Cu": {"height_A": 1.34, "neighbours_A": {"Al": [2.57, 2.71, 2.77, 2.79, 2.83, 2.83, 2.84], "Sc": [2.86, 2.93, 3.09]}, "next_atom_beyond_those_A": 3.94, "Voronoi_volume_A3": 17.8, "from_the_nearest_Al_site_A": 0.08, "Bader_charge_e": -0.99}, "emptiest_Al_site_before_it_was_emptied": {"height_A": 2.55, "neighbours_A": {"Sc": [2.86, 2.88, 2.92, 2.95], "Al": [2.87, 2.88, 2.88, 2.88, 2.91, 2.92, 2.95, 2.98]}, "next_atom_beyond_those_A": 4.08, "Voronoi_volume_A3": 17.4}, "nearest_atom_to_that_site_now_A": 2.77, "Cu_to_that_A": 2.96, "over_the_lowest_form_eV": {"r²SCAN": 0.25}}, {"form": "F", "Cu": {"height_A": 2.6, "neighbours_A": {"Al": [2.73, 2.76, 2.84, 2.84, 2.84, 2.89, 2.98, 2.99], "Sc": [2.87, 2.9, 2.91, 2.92]}, "next_atom_beyond_those_A": 4.05, "Voronoi_volume_A3": 16.7, "from_the_nearest_Al_site_A": 0.04, "Bader_charge_e": -0.86}, "emptiest_Al_site_before_it_was_emptied": {"height_A": 2.55, "neighbours_A": {"Sc": [2.86, 2.88, 2.92, 2.95], "Al": [2.87, 2.88, 2.88, 2.88, 2.91, 2.92, 2.95, 2.98]}, "next_atom_beyond_those_A": 4.08, "Voronoi_volume_A3": 17.4}, "nearest_atom_to_that_site_now_A": 2.74, "Cu_to_that_A": 6.41, "over_the_lowest_form_eV": {"r²SCAN": 0.31}}, {"form": "G", "Cu": {"height_A": 1.47, "neighbours_A": {"Al": [2.68, 2.7, 2.75, 2.76, 2.79, 2.83, 3.02], "Sc": [2.86, 2.9, 3.04]}, "next_atom_beyond_those_A": 3.97, "Voronoi_volume_A3": 18.9, "from_the_nearest_Al_site_A": 0.14, "Bader_charge_e": -0.93, "moment_muB": 0.0}, "emptiest_Al_site_before_it_was_emptied": {"height_A": 1.35, "neighbours_A": {"Al": [2.71, 2.83, 2.87, 2.88, 2.88, 2.9, 2.91, 2.92], "Sc": [2.88, 2.92, 3.01]}, "next_atom_beyond_those_A": 3.95, "Voronoi_volume_A3": 17.7}, "nearest_atom_to_that_site_now_A": 2.77, "Cu_to_that_A": 2.82, "over_the_lowest_form_eV": {"r²SCAN": 0.35}}, {"form": "H", "Cu": {"height_A": 2.43, "neighbours_A": {"Al": [2.6, 2.64, 2.82, 2.88, 2.95, 2.96, 3.03], "Sc": [2.85, 2.87, 2.87, 2.94]}, "next_atom_beyond_those_A": 3.98, "Voronoi_volume_A3": 17.3, "from_the_nearest_Al_site_A": 0.19, "Bader_charge_e": -1.05, "moment_muB": 0.0}, "emptiest_Al_site_before_it_was_emptied": {"height_A": 3.85, "neighbours_A": {"Sc": [2.82, 2.87, 2.88, 2.88], "Al": [2.87, 2.88, 2.89, 2.89, 2.89, 2.89, 2.94, 2.95]}, "next_atom_beyond_those_A": 4.08, "Voronoi_volume_A3": 17.0}, "nearest_atom_to_that_site_now_A": 2.68, "Cu_to_that_A": 3.11, "over_the_lowest_form_eV": {"r²SCAN": 0.4}}, {"form": "I", "Cu": {"height_A": 0.01, "neighbours_A": {"Al": [2.32, 2.32, 2.47, 2.47, 2.63], "Sc": [2.96, 2.96]}, "next_atom_beyond_those_A": 3.96, "Voronoi_volume_A3": 18.6, "from_the_nearest_Al_site_A": 2.08, "Bader_charge_e": -2.22, "moment_muB": 0.0}, "emptiest_Al_site_before_it_was_emptied": {"height_A": 1.35, "neighbours_A": {"Al": [2.71, 2.83, 2.87, 2.88, 2.88, 2.9, 2.91, 2.92], "Sc": [2.88, 2.92, 3.01]}, "next_atom_beyond_those_A": 3.95, "Voronoi_volume_A3": 17.7}, "nearest_atom_to_that_site_now_A": 2.1, "Cu_to_that_A": 2.1, "over_the_lowest_form_eV": {"r²SCAN": 0.76}}], "main_hops": [{"hop": 1, "between_forms": ["I", "A"], "atoms_that_move_A": [["Cu", 2.08]], "Cu_at_the_top": {"height_A": 0.4, "neighbours_A": {"Al": [2.33, 2.34, 2.43, 2.61, 2.74], "Sc": [2.77]}, "next_atom_beyond_those_A": 3.38, "Voronoi_volume_A3": 18.5, "Bader_charge_e": -1.9, "moment_muB": 0.0}, "top_over_its_two_ends_eV": {"r²SCAN": [0.03, 0.79]}, "top_over_the_lowest_form_eV": {"r²SCAN": 0.79}}, {"hop": 2, "between_forms": ["B", "I"], "atoms_that_move_A": [["Cu", 2.07]], "Cu_at_the_top": {"height_A": 0.41, "neighbours_A": {"Al": [2.33, 2.35, 2.44, 2.6, 2.73], "Sc": [2.77]}, "next_atom_beyond_those_A": 3.38, "Voronoi_volume_A3": 18.5, "Bader_charge_e": -1.91}, "top_over_its_two_ends_eV": {"r²SCAN": [0.79, 0.03]}, "top_over_the_lowest_form_eV": {"r²SCAN": 0.8}}, {"hop": 3, "between_forms": ["B", "one that isn't listed"], "atoms_that_move_A": [["Al", 3.05]], "Al_at_the_top": {"height_A": 1.03, "neighbours_A": {"Al": [2.63, 2.64, 2.82, 2.86, 3.18, 3.2], "Sc": [2.75], "Cu": [3.0]}, "next_atom_beyond_those_A": 3.49, "Voronoi_volume_A3": 21.3, "Bader_charge_e": -0.19, "moment_muB": 0.0}, "top_over_the_lowest_form_eV": {"r²SCAN": 0.9}}, {"hop": 4, "between_forms": ["G", "A"], "atoms_that_move_A": [["Al", 3.04]], "Al_at_the_top": {"height_A": 1.03, "neighbours_A": {"Al": [2.63, 2.64, 2.82, 2.86, 3.17, 3.2], "Sc": [2.75], "Cu": [3.0]}, "next_atom_beyond_those_A": 3.49, "Voronoi_volume_A3": 21.3, "Bader_charge_e": -0.21}, "top_over_its_two_ends_eV": {"r²SCAN": [0.56, 0.9]}, "top_over_the_lowest_form_eV": {"r²SCAN": 0.9}}, {"hop": 5, "between_forms": ["E", "D"], "atoms_that_move_A": [["Cu", 3.08]], "Cu_at_the_top": {"height_A": 1.89, "neighbours_A": {"Al": [2.42, 2.42, 2.74, 2.78], "Sc": [2.85, 2.89]}, "next_atom_beyond_those_A": 3.39, "Voronoi_volume_A3": 20.7, "Bader_charge_e": -1.17}, "top_over_its_two_ends_eV": {"r²SCAN": [0.73, 0.75]}, "top_over_the_lowest_form_eV": {"r²SCAN": 0.98}}, {"hop": 6, "between_forms": ["one that isn't listed", "one that isn't listed"], "atoms_that_move_A": [["Al", 2.94]], "Al_at_the_top": {"height_A": 0.0, "neighbours_A": {"Sc": [2.76, 2.76], "Al": [2.82, 2.82, 2.84, 2.84, 3.09, 3.1]}, "next_atom_beyond_those_A": 3.65, "Voronoi_volume_A3": 22.6, "Bader_charge_e": -0.26, "moment_muB": 0.01}, "top_over_the_lowest_form_eV": {"r²SCAN": 1.21}}, {"hop": 7, "between_forms": ["one that isn't listed", "one that isn't listed"], "atoms_that_move_A": [["Al", 2.97]], "Al_at_the_top": {"height_A": 0.93, "neighbours_A": {"Cu": [2.49], "Al": [2.65, 2.72, 2.98], "Sc": [2.9]}, "next_atom_beyond_those_A": 3.33, "Voronoi_volume_A3": 23.1, "Bader_charge_e": 0.15, "moment_muB": 0.0}, "top_over_the_lowest_form_eV": {"r²SCAN": 1.3}}, {"hop": 8, "between_forms": ["F", "H"], "atoms_that_move_A": [["Al", 2.95], ["Al", 2.95]], "Al_at_the_top": {"height_A": 4.09, "neighbours_A": {"Al": [2.55, 2.57, 2.9, 2.95], "Sc": [2.8, 2.82]}, "next_atom_beyond_those_A": 3.39, "Voronoi_volume_A3": 21.5, "Bader_charge_e": -0.72, "moment_muB": 0.0}, "top_over_its_two_ends_eV": {"r²SCAN": [1.03, 0.94]}, "top_over_the_lowest_form_eV": {"r²SCAN": 1.34}}, {"hop": 9, "between_forms": ["one that isn't listed", "one that isn't listed"], "atoms_that_move_A": [["Al", 2.97]], "Al_at_the_top": {"height_A": 0.6, "neighbours_A": {"Al": [2.57, 2.67], "Sc": [2.79, 2.8, 3.03]}, "next_atom_beyond_those_A": 3.28, "Voronoi_volume_A3": 23.1, "moment_muB": 0.01}, "top_over_the_lowest_form_eV": {"r²SCAN": 1.35}}], "lowest_route_along_[1-10]": {"hops_in_a_repeat": 18, "repeat_A": {"[1-10]": 11.56, "[33-2]": 0.0}, "highest_hop": 4, "migration_barrier_eV": {"r²SCAN": 0.9, "PBEsol": 0.84, "RPBE": 0.76}}, "lowest_route_along_[33-2]": {"hops_in_a_repeat": 26, "repeat_A": {"[1-10]": 2.89, "[33-2]": 9.58}, "highest_hop": 9, "migration_barrier_eV": {"r²SCAN": 1.35, "PBEsol": 1.3, "RPBE": 1.16}}}], "result": {"in the perfect crystal": {"migration_barrier_eV": {"r²SCAN": 1.15, "PBEsol": 1.16, "RPBE": 1.01}}, "along [1-10]": {"migration_barrier_eV": {"r²SCAN": 0.9, "PBEsol": 0.84, "RPBE": 0.76}}, "along [33-2]": {"migration_barrier_eV": {"r²SCAN": 1.35, "PBEsol": 1.3, "RPBE": 1.16}}, "segregation_energy_eV_negative_if_bound": {"r²SCAN": 0.08, "PBEsol": 0.11, "RPBE": 0.17}, "easiest_top_over_the_lowest_state_in_the_perfect_crystal_eV": {"r²SCAN": 0.98, "PBEsol": 0.95, "RPBE": 0.93}, "easiest_direction_less_the_perfect_crystal_eV": {"r²SCAN": -0.25, "PBEsol": -0.32, "RPBE": -0.25}, "agreement": "The methods agree on the sign. In r²SCAN, PBEsol and RPBE the migration barrier is lower along the boundary. They span 0.07 eV, or 22% of the largest.", "with_the_segregation_energy_counted": {"about": "That difference plus the segregation energy is the change in the activation energy of the flux that this defect carries, while it's dilute and in equilibrium with the perfect crystal. A strongly bound one soon fills its sites, and then gains less. Another defect may carry more.", "easiest_direction_less_the_perfect_crystal_eV": {"r²SCAN": -0.17, "PBEsol": -0.21, "RPBE": -0.07}, "agreement": "The methods agree on the sign. In r²SCAN, PBEsol and RPBE that flux has a lower activation energy along the boundary. They span 0.14 eV, or 67% of the largest."}, "log10_rates": {"about": "The common logarithm of (kT/h) exp(−E/kT), per second, with that migration barrier as E. The prefactor is assumed, and entropies and correlation are left out, so it may be off by a few powers of ten. It's for a defect that is already there.", "at_100_C": {"easiest direction": {"r²SCAN": 0.7, "PBEsol": 1.5, "RPBE": 2.6, "spread": 1.9}, "perfect crystal": {"r²SCAN": -2.6, "PBEsol": -2.8, "RPBE": -0.8, "spread": 2.0}}, "at_400_C": {"easiest direction": {"r²SCAN": 6.4, "PBEsol": 6.9, "RPBE": 7.5, "spread": 1.1}, "perfect crystal": {"r²SCAN": 4.5, "PBEsol": 4.5, "RPBE": 5.6, "spread": 1.1}}}}, "structures": {"of": "Cu in place of Al, with one Al vacancy, at the boundary, relaxed in r²SCAN", "cell_A": [[11.5587, 0.0, 0.0], [-2.8897, 9.584, 0.0], [0.0, 0.0, 27.6791]], "boundary_at_z_A": 13.84, "symbols": "Sc Sc Sc Sc Sc Sc Al Al Al Al Al Al Al Al Al Al Al Al Al Al Al Al Al Al Sc Sc Sc Sc Sc Sc Sc Sc Sc Sc Sc Sc Sc Sc Sc Sc Sc Sc Sc Sc Sc Sc Sc Sc Sc Sc Sc Sc Sc Sc Sc Sc Sc Sc Sc Sc Sc Sc Al Al Al Al Al Al Al Al Al Al Al Al Al Al Al Al Al Al Al Al Al Al Al Al Al Al Al Al Al Al Al Al Al Al Al Al Al Al Al Al Al Al Al Al Al Al Al Al Al Al Al Al Al Al Al Al Al Al Al Al Al Al Al Al Al Al Al Al Al Al Al Al Al Al Al Al Al Al Al Al Al Al Al Al Al Al Al Al Al Al Al Al Al Al Al Al Al Al Al Al Al Al Al Al Al Al Al Al Al Al Al Al Cu", "lowest_form_A": [[7.22, 4.83, 0.0], [4.34, 7.4, 1.47], [4.34, 7.4, 26.21], [13.0, 4.83, 0.0], [10.11, 7.4, 1.47], [10.11, 7.4, 26.21], [8.64, 9.56, 0.0], [4.34, 4.7, 0.0], [5.81, 9.56, 0.0], [2.9, 2.57, 1.35], [5.77, 2.57, 1.35], [7.22, 7.4, 1.39], [7.22, 7.4, 26.29], [5.77, 2.57, 26.32], [2.9, 2.57, 26.32], [14.42, 9.56, 0.0], [10.11, 4.7, 0.0], [11.59, 9.56, 0.0], [8.68, 2.57, 1.35], [11.55, 2.57, 1.35], [13.0, 7.4, 1.39], [13.0, 7.4, 26.29], [11.55, 2.57, 26.32], [8.68, 2.57, 26.32], [4.33, 0.41, 2.62], [1.44, 3.04, 3.84], [4.32, 5.66, 5.06], [7.21, 8.28, 6.32], [1.42, 1.3, 7.54], [4.31, 3.94, 8.82], [7.2, 6.53, 9.99], [4.28, 9.18, 11.25], [4.29, 2.2, 12.36], [1.44, 4.73, 13.81], [4.37, 2.21, 15.29], [4.36, 9.17, 16.42], [7.24, 6.54, 17.66], [4.36, 3.93, 18.86], [1.47, 1.31, 20.13], [7.24, 8.28, 21.36], [4.35, 5.66, 22.63], [1.45, 3.05, 23.84], [4.34, 0.41, 25.06], [10.11, 0.41, 2.62], [7.22, 3.04, 3.84], [10.1, 5.66, 5.05], [12.99, 8.28, 6.32], [7.2, 1.31, 7.54], [10.09, 3.92, 8.81], [12.99, 6.54, 10.01], [10.08, 9.16, 11.24], [10.06, 2.17, 12.37], [7.24, 4.72, 13.86], [10.16, 2.2, 15.3], [10.14, 9.18, 16.45], [13.03, 6.55, 17.68], [10.15, 3.93, 18.86], [7.24, 1.3, 20.13], [13.02, 8.28, 21.35], [10.12, 5.66, 22.63], [7.23, 3.05, 23.84], [10.12, 0.41, 25.06], [5.78, 5.19, 2.56], [2.88, 5.19, 2.56], [1.44, 0.46, 2.56], [4.32, 3.05, 3.82], [5.77, 7.84, 3.86], [2.88, 7.84, 3.86], [7.21, 5.66, 5.06], [5.77, 0.87, 5.08], [2.87, 0.87, 5.08], [2.87, 3.49, 6.32], [5.76, 3.49, 6.31], [4.32, 8.28, 6.32], [4.31, 1.32, 7.54], [5.76, 6.1, 7.55], [2.88, 6.1, 7.56], [2.87, 8.71, 8.79], [5.75, 8.71, 8.8], [1.42, 3.92, 8.8], [5.75, 1.75, 9.99], [2.85, 1.74, 9.99], [4.32, 6.55, 10.15], [7.14, 9.05, 11.36], [5.75, 4.45, 11.34], [2.84, 4.39, 11.28], [1.4, 2.17, 12.45], [2.92, 7.02, 12.64], [0.04, 0.01, 13.84], [4.34, 4.95, 13.8], [2.84, 0.02, 13.83], [5.87, 7.02, 15.07], [1.48, 2.18, 15.22], [2.92, 4.43, 16.35], [5.82, 4.4, 16.38], [7.25, 9.12, 16.38], [4.36, 6.54, 17.56], [2.92, 1.75, 17.67], [5.82, 1.75, 17.68], [1.48, 3.93, 18.88], [2.92, 8.71, 18.87], [5.8, 8.71, 18.88], [5.79, 6.1, 20.12], [2.91, 6.1, 20.13], [4.36, 1.32, 20.14], [4.35, 8.28, 21.35], [2.91, 3.49, 21.36], [5.79, 3.49, 21.36], [5.79, 0.88, 22.6], [2.9, 0.88, 22.6], [7.24, 5.66, 22.62], [2.9, 7.84, 23.82], [5.79, 7.84, 23.82], [4.34, 3.05, 23.86], [1.45, 0.47, 25.12], [2.89, 5.19, 25.12], [5.79, 5.19, 25.12], [11.56, 5.19, 2.56], [8.66, 5.19, 2.56], [7.22, 0.46, 2.56], [10.1, 3.05, 3.81], [11.55, 7.84, 3.86], [8.66, 7.84, 3.86], [12.99, 5.66, 5.06], [11.55, 0.87, 5.07], [8.65, 0.87, 5.08], [8.65, 3.49, 6.31], [11.54, 3.49, 6.31], [10.1, 8.27, 6.32], [10.09, 1.31, 7.54], [11.54, 6.09, 7.54], [8.65, 6.09, 7.54], [8.64, 8.7, 8.79], [11.54, 8.71, 8.78], [7.2, 3.92, 8.8], [11.53, 1.73, 10.0], [8.63, 1.73, 10.0], [10.09, 6.53, 10.06], [12.98, 9.11, 11.3], [11.54, 4.39, 11.29], [8.63, 4.4, 11.3], [7.17, 2.18, 12.46], [8.57, 7.0, 12.51], [11.56, 7.0, 12.5], [5.78, 0.08, 13.82], [10.11, 4.88, 13.83], [8.62, -0.03, 13.83], [11.6, 7.02, 15.18], [8.72, 7.0, 15.2], [7.27, 2.17, 15.23], [8.69, 4.39, 16.39], [11.62, 4.43, 16.37], [13.05, 9.11, 16.34], [10.14, 6.54, 17.64], [8.7, 1.74, 17.68], [11.59, 1.74, 17.68], [7.25, 3.92, 18.88], [8.69, 8.71, 18.89], [11.58, 8.72, 18.89], [11.58, 6.1, 20.14], [8.69, 6.09, 20.13], [10.14, 1.31, 20.14], [10.13, 8.27, 21.36], [8.69, 3.49, 21.36], [11.58, 3.49, 21.37], [11.58, 0.87, 22.6], [8.68, 0.87, 22.6], [13.02, 5.67, 22.62], [8.68, 7.84, 23.82], [11.57, 7.84, 23.82], [10.12, 3.05, 23.86], [7.23, 0.46, 25.12], [8.66, 5.19, 25.12], [11.57, 5.19, 25.12], [5.73, 6.94, 12.5]], "top_of_the_easiest_route_A": [[7.22, 4.83, 0.0], [4.34, 7.4, 1.47], [4.34, 7.4, 26.21], [13.0, 4.83, 0.0], [10.11, 7.4, 1.47], [10.11, 7.4, 26.21], [8.64, 9.56, 0.0], [4.34, 4.7, 0.0], [5.81, 9.56, 0.0], [2.9, 2.57, 1.35], [5.77, 2.57, 1.35], [7.22, 7.4, 1.39], [7.22, 7.4, 26.29], [5.77, 2.57, 26.32], [2.9, 2.57, 26.32], [14.42, 9.56, 0.0], [10.11, 4.7, 0.0], [11.59, 9.56, 0.0], [8.68, 2.57, 1.35], [11.55, 2.57, 1.35], [13.0, 7.4, 1.39], [13.0, 7.4, 26.29], [11.55, 2.57, 26.32], [8.68, 2.57, 26.32], [4.33, 0.41, 2.62], [1.44, 3.04, 3.84], [4.33, 5.65, 5.05], [7.21, 8.27, 6.32], [1.43, 1.29, 7.54], [4.32, 3.91, 8.8], [7.21, 6.52, 9.99], [4.3, 9.16, 11.24], [4.31, 2.15, 12.35], [1.47, 4.76, 13.82], [4.36, 2.18, 15.3], [4.35, 9.26, 16.51], [7.24, 6.55, 17.7], [4.34, 3.96, 18.86], [1.46, 1.32, 20.14], [7.23, 8.29, 21.36], [4.34, 5.67, 22.63], [1.45, 3.05, 23.84], [4.34, 0.42, 25.06], [10.11, 0.41, 2.62], [7.22, 3.04, 3.84], [10.11, 5.65, 5.04], [12.99, 8.26, 6.31], [7.21, 1.29, 7.54], [10.1, 3.91, 8.81], [12.98, 6.52, 10.0], [10.08, 9.15, 11.23], [10.09, 2.15, 12.37], [7.24, 4.73, 13.84], [10.12, 2.19, 15.3], [10.13, 9.19, 16.46], [13.04, 6.55, 17.66], [10.13, 3.95, 18.87], [7.24, 1.32, 20.14], [13.02, 8.29, 21.36], [10.12, 5.67, 22.64], [7.23, 3.05, 23.84], [10.12, 0.42, 25.06], [5.78, 5.19, 2.56], [2.88, 5.19, 2.56], [1.44, 0.46, 2.56], [4.33, 3.04, 3.81], [5.78, 7.84, 3.86], [2.88, 7.84, 3.86], [7.22, 5.66, 5.05], [5.77, 0.86, 5.07], [2.88, 0.86, 5.07], [2.88, 3.48, 6.31], [5.77, 3.48, 6.31], [4.33, 8.26, 6.32], [4.32, 1.3, 7.53], [5.77, 6.08, 7.54], [2.88, 6.08, 7.54], [2.88, 8.69, 8.78], [5.76, 8.7, 8.79], [1.43, 3.9, 8.79], [5.77, 1.73, 9.99], [2.86, 1.72, 9.98], [4.34, 6.52, 10.1], [7.15, 9.03, 11.37], [5.77, 4.42, 11.31], [2.86, 4.36, 11.27], [1.42, 2.16, 12.45], [2.87, 6.97, 12.44], [0.04, 0.01, 13.85], [4.38, 4.78, 13.72], [2.84, 0.01, 13.84], [3.9, 7.09, 14.87], [1.46, 2.19, 15.22], [2.92, 4.43, 16.35], [5.79, 4.44, 16.36], [7.22, 9.1, 16.37], [4.37, 6.59, 17.61], [2.9, 1.76, 17.68], [5.79, 1.8, 17.69], [1.46, 3.94, 18.88], [2.9, 8.73, 18.89], [5.8, 8.73, 18.89], [5.79, 6.11, 20.14], [2.9, 6.11, 20.13], [4.34, 1.34, 20.14], [4.34, 8.28, 21.36], [2.9, 3.5, 21.36], [5.79, 3.51, 21.37], [5.79, 0.88, 22.6], [2.9, 0.88, 22.61], [7.23, 5.67, 22.63], [2.9, 7.85, 23.82], [5.78, 7.85, 23.82], [4.34, 3.06, 23.87], [1.45, 0.47, 25.12], [2.88, 5.19, 25.12], [5.79, 5.19, 25.12], [11.56, 5.19, 2.56], [8.66, 5.19, 2.56], [7.22, 0.46, 2.56], [10.11, 3.04, 3.81], [11.56, 7.84, 3.86], [8.66, 7.84, 3.86], [13.0, 5.65, 5.06], [11.55, 0.86, 5.07], [8.66, 0.86, 5.07], [8.66, 3.48, 6.31], [11.55, 3.48, 6.31], [10.1, 8.26, 6.32], [10.1, 1.3, 7.53], [11.54, 6.08, 7.54], [8.66, 6.08, 7.53], [8.65, 8.69, 8.78], [11.54, 8.69, 8.78], [7.21, 3.91, 8.79], [11.54, 1.71, 10.0], [8.65, 1.71, 10.0], [10.09, 6.52, 10.05], [12.98, 9.09, 11.27], [11.55, 4.37, 11.3], [8.64, 4.38, 11.3], [7.2, 2.15, 12.48], [8.56, 6.99, 12.52], [11.53, 6.99, 12.5], [5.81, 0.0, 13.87], [10.12, 4.86, 13.83], [8.62, -0.09, 13.87], [11.55, 7.01, 15.19], [8.7, 7.01, 15.2], [7.24, 2.2, 15.23], [8.65, 4.43, 16.38], [11.6, 4.42, 16.37], [13.04, 9.11, 16.37], [10.14, 6.55, 17.65], [8.69, 1.78, 17.7], [11.57, 1.75, 17.68], [7.24, 3.94, 18.89], [8.68, 8.72, 18.9], [11.58, 8.72, 18.9], [11.57, 6.1, 20.14], [8.69, 6.1, 20.15], [10.13, 1.33, 20.15], [10.13, 8.28, 21.36], [8.68, 3.5, 21.37], [11.57, 3.5, 21.37], [11.57, 0.88, 22.61], [8.68, 0.88, 22.61], [13.01, 5.67, 22.62], [8.67, 7.85, 23.82], [11.56, 7.85, 23.82], [10.12, 3.05, 23.87], [7.23, 0.47, 25.12], [8.66, 5.19, 25.12], [11.57, 5.19, 25.12], [5.67, 6.9, 12.45]]}, "run_times": ["search for forms and paths on the learned potential PET-MAD (175 atoms): 3,061 s on 16 vCPUs (AMD EPYC).", "r²SCAN relaxations of forms, paths and saddles in the DFT code, 29 runs (175 atoms): 13 to 138 s each on one H100.", "force constants on the learned potential PET-MAD, from which DFT's optimiser starts, 26 runs (175 atoms): 52 to 266 s each on 8 vCPUs (AMD EPYC, Intel Xeon).", "search for forms and paths on the learned potential PET-MAD, 19 runs (107 to 175 atoms): 4 to 381 s each on 8 vCPUs (AMD EPYC, Intel Xeon).", "r²SCAN single point, with a search for lower electronic states, in the DFT code, 19 runs (175 to 176 atoms): 50 to 116 s each on one H100.", "PBEsol stresses of the perfect crystal, for its lattice, in the DFT code (4 atoms): 5 s on 16 vCPUs (AMD EPYC).", "PBEsol single point, with a search for lower electronic states, in the DFT code, 7 runs (175 to 176 atoms): 21 to 32 s each on one H100.", "RPBE stresses of the perfect crystal, for its lattice, in the DFT code (4 atoms): 5 s on 16 vCPUs (AMD EPYC).", "RPBE single point, with a search for lower electronic states, in the DFT code, 7 runs (175 to 176 atoms): 25 to 30 s each on one H100.", "r²SCAN relaxations of forms, paths and saddles in the DFT code, 14 runs (107 atoms): 128 to 1,011 s each on 8 vCPUs (AMD EPYC, AMD EPYC 9755, Intel Xeon, Intel Xeon Platinum 8259CL).", "r²SCAN single point, with a search for lower electronic states, in the DFT code, 10 runs (107 to 108 atoms): 331 to 480 s each on 8 vCPUs (AMD EPYC 9755, Intel Xeon, Intel Xeon 6975P-C).", "PBEsol single point, with a search for lower electronic states, in the DFT code, 5 runs (107 to 108 atoms): 73 to 132 s each on 8 vCPUs (AMD EPYC, AMD EPYC 9755, Intel Xeon).", "RPBE single point, with a search for lower electronic states, in the DFT code, 5 runs (107 to 108 atoms): 82 to 146 s each on 8 vCPUs (AMD EPYC, AMD EPYC 9755, Intel Xeon)."]}